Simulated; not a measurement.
{"material": "F-43m GaN(110) on P2₁/m HfS₃(001)", "family": "junctions of semiconductors and insulators", "design": {"substrate": "HfS3", "film": "GaN F-43m", "fit": 1}, "method": "One abrupt interface between two stoichiometric slabs in vacuum, at 0 K, with the film strained to the substrate. Indices are on the axes of each space group's standard setting. Each crystal was relaxed beforehand in r²SCAN+rVV10 in VASP. The learned potential PET-MAD ranked its faces and endings, and with D3 chose the arrangement, and but for magnetic metals and some other magnets set the film's thinning and inner displacements and each slab's far face, which DFT holds as they are. r²SCAN+rVV10 in our DFT code (PAW, 480 eV, dipole correction) relaxed up to 6 Å on each side of the interface, and the same atoms of each slab alone, for up to three pairs of endings. The values are those of the pair with the highest work of separation less the cost of its two cuts, which is the potential's less what the bare slabs gain in DFT. Band edges are those of the unstrained bulk crystals in HSE06, plus any spin–orbit shift from r²SCAN in VASP, lined up by the atoms' potentials in each slab's middle, and followed to the interface along any field there.", "check_against_measurements": {"summary": "The valence offsets were compared with published measurements on 103 pairs, whatever face was measured, and the conduction offsets on 40, many of them derived from measured gaps. They were 0.91 and 0.93 eV off (root mean square). Half of the valence offsets were within 0.38 eV, but 19 missed by over 1 eV, and the worst by 3.9 eV. Sorted afterwards, those with a face that is said to be made neutral by a partly filled plane, or with a warning of a field, did no better than predicting no change, and those with a gap of over 6 eV were about 1.2 eV off. The work and the dipole are unchecked. About a fifth of the library was added after this comparison: most of its magnets, ordered alloys and semimetals, every crystal of over 24 atoms, and those with Pr, Nd or a noble gas.", "properties": {"valence offset": {"bar": "missed, with a mean error in a change of 0.92 eV, against a bar of 0.35 and 1.76 for predicting no change", "least_change_taken_as_resolved": "0.95 eV"}, "conduction offset": {"bar": "missed, with a mean error in a change of 0.70 eV, against a bar of 0.35 and 1.42 for predicting no change", "least_change_taken_as_resolved": "0.95 eV"}}}, "known_limit": "Our DFT code often warns that a k-mesh, which is shifted off Γ, lacks the crystal's symmetry. For 107 bulk crystals with that warning, the HSE06 gaps were within 0.1 eV of VASP's. Its effect on the slabs is untested.", "warnings": ["Nothing tests how far the two crystals would react in time, or whether this interface could be grown. Other faces, endings or oxygen contents can give very different values."], "substrate": {"formula": "HfS3", "space_group": "P2_1/m", "lattice_lengths_A": [5.096, 3.591, 8.996], "face": "(001)", "cells_in_the_ending": 1, "outer_planes_before_relaxing": "S₂, Hf at 1.6 Å, S at 2.5 Å", "on_the_relaxed_bare_face": "each element's outermost atom lies at a depth of 0.0 Å for S and 1.6 Å for Hf", "hse06_gap_eV": 1.94, "r2scan_rvv10_gap_without_spin_orbit_coupling_eV": 1.41, "spin_orbit_coupling_included": true, "bare_ionisation_energy_eV": 6.54, "bare_electron_affinity_eV": 4.6}, "film": {"formula": "GaN", "space_group": "F-43m", "lattice_lengths_A": [4.497, 4.497, 4.497], "face": "(110)", "cells_in_the_ending": 1, "outer_planes_before_relaxing": "GaN, GaN at 1.6 Å", "on_the_relaxed_bare_face": "each element's outermost atom lies at a depth of 0.0 Å for N and 0.2 Å for Ga", "note": "The lattice lengths are the unstrained crystal's, and the bare levels the strained film's.", "hse06_gap_eV": 3.0, "r2scan_rvv10_gap_without_spin_orbit_coupling_eV": 2.14, "spin_orbit_coupling_included": true, "bare_ionisation_energy_eV": 6.64, "bare_electron_affinity_eV": 3.64}, "fit": "4 cells of GaN(110) on 3 of HfS₃(001), with [1-10] along [1-10], in 54.9 Å² and 168 atoms; the film is strained by −1.9% and −2.2% in the plane and +1.3% along its normal", "values": {"valence_offset_eV": 0.52, "conduction_offset_eV": 1.58, "work_of_separation_J_per_m2": 0.37, "shortest_distance_across_A": 2.92, "interface_dipole_eV": 0.62, "alignment": "staggered (type II), with the lower conduction edge in HfS₃ and the higher valence edge in GaN"}, "standard_errors": {}, "definitions": {"valence_offset_eV": "The film's valence edge less the substrate's.", "conduction_offset_eV": "The film's conduction edge less the substrate's.", "work_of_separation_J_per_m2": "The energy to part the interface into two relaxed slabs, with the film still strained.", "shortest_distance_across_A": "The shortest distance between an atom of the substrate and one of the film.", "interface_dipole_eV": "How far joining raises the film's levels against the substrate's, from where a common vacuum level puts them."}, "search": ["the learned potential PET-MAD, with D3's dispersion, relaxed 32 placings, and has a work of separation of 0.41 J/m² for this one", "HfS₃ ends, before relaxing and in one cell of its face, in S₂, Hf at 1.6 Å, S at 2.5 Å", "GaN ends, before relaxing and in one cell of its face, in GaN, GaN at 1.6 Å"], "other_endings": [], "bonding": "shortest distance across 2.92 Å (Ga–S, the film's atom first); contacts within 1.17 times their covalent radii and 0.7 Å of both atoms' shortest: none", "structure": {"cell_A": [[3.591, 5.096, 0.0], [-7.182, 5.096, 0.0], [0.0, 0.0, 57.6]], "symbols": "S S Hf S S Hf S S S S Hf S S Hf S S S S Hf S S Hf S S S S Hf S S Hf S S S S Hf S S Hf S S S S Hf S S Hf S S S S Hf S S Hf S S S S Hf S S Hf S S S S Hf S S Hf S S Ga N Ga N Ga N Ga N Ga N Ga N Ga N Ga N Ga N Ga N Ga N Ga N Ga N Ga N Ga N Ga N Ga N Ga N Ga N Ga N Ga N Ga N Ga N Ga N Ga N Ga N Ga N Ga N Ga N Ga N Ga N Ga N Ga N Ga N Ga N Ga N Ga N Ga N Ga N Ga N Ga N Ga N Ga N Ga N Ga N Ga N Ga N Ga N", "substrate_atoms": 72, "positions_from_the_learned_potential_A": [[-6.28, 4.94, 6.7], [-2.7, 7.01, 6.71], [-0.9, 5.97, 8.26], [-4.49, 3.43, 9.16], [-2.69, 5.97, 10.11], [-2.69, 8.52, 11.0], [-0.9, 7.48, 12.55], [-4.49, 4.45, 12.56], [-2.69, 6.12, 15.61], [-2.69, 8.19, 15.62], [-0.9, 7.15, 17.17], [-4.49, 4.6, 18.07], [-2.69, 7.15, 19.02], [-6.28, 4.6, 19.92], [-4.49, 3.56, 21.47], [-0.9, 5.63, 21.48], [-2.69, 7.3, 24.52], [-2.69, 9.37, 24.54], [-4.49, 3.23, 26.09], [-0.9, 5.77, 27.0], [-2.69, 8.33, 27.94], [-2.68, 5.79, 28.85], [-4.53, 4.74, 30.28], [-0.84, 6.84, 30.34], [0.9, 4.94, 6.7], [0.89, 1.92, 6.71], [-4.49, 5.97, 8.26], [-4.49, 8.52, 9.16], [-6.29, 5.97, 10.11], [0.9, 3.42, 11.0], [-4.49, 7.48, 12.55], [2.69, 4.45, 12.56], [-6.28, 6.12, 15.61], [0.9, 3.1, 15.62], [-4.49, 7.15, 17.17], [2.69, 4.6, 18.07], [0.9, 2.05, 19.02], [0.9, 4.6, 19.92], [-4.49, 8.65, 21.47], [-4.49, 5.63, 21.48], [0.9, 2.2, 24.52], [0.9, 4.28, 24.54], [-4.49, 8.33, 26.09], [-4.47, 5.79, 26.99], [0.9, 3.23, 27.94], [-6.3, 5.81, 28.79], [2.76, 4.75, 30.36], [-4.49, 6.79, 30.51], [-2.69, 4.94, 6.7], [-2.7, 1.92, 6.71], [-0.9, 0.88, 8.26], [-0.9, 3.43, 9.16], [0.9, 5.97, 10.11], [-2.69, 3.42, 11.0], [-0.9, 2.38, 12.55], [-0.9, 4.45, 12.56], [0.9, 6.12, 15.61], [-2.69, 3.1, 15.62], [-0.9, 2.05, 17.17], [-0.9, 4.6, 18.07], [-2.69, 2.05, 19.02], [-2.69, 4.6, 19.92], [-0.9, 3.56, 21.47], [2.69, 5.63, 21.48], [-2.69, 2.2, 24.52], [-2.69, 4.28, 24.54], [-0.9, 3.23, 26.09], [-0.91, 0.68, 26.96], [-2.69, 3.23, 27.94], [0.91, 5.74, 28.83], [-0.92, 4.78, 30.55], [-0.94, 1.72, 30.3], [0.61, 1.71, 50.66], [-4.92, 7.55, 50.9], [-2.24, 1.83, 49.3], [-0.44, 2.46, 49.25], [0.45, 1.83, 47.63], [-6.72, 5.0, 47.65], [-2.25, 1.83, 46.04], [-0.44, 2.46, 46.04], [0.44, 1.83, 44.43], [-6.72, 5.01, 44.43], [-0.46, 4.38, 42.82], [-0.44, 2.46, 42.82], [0.44, 1.83, 41.21], [-4.93, 7.56, 41.21], [-2.25, 1.83, 39.6], [-0.44, 2.46, 39.6], [0.44, 1.83, 37.99], [-6.73, 5.01, 38.01], [-2.25, 1.83, 36.42], [-0.43, 2.45, 36.4], [0.45, 1.84, 34.76], [-6.74, 5.02, 34.8], [-2.09, 1.72, 33.41], [-0.43, 2.47, 33.19], [-2.98, 4.26, 50.66], [-1.33, 5.0, 50.9], [-5.84, 4.37, 49.3], [-4.03, 5.01, 49.25], [-3.14, 4.38, 47.63], [-3.12, 2.45, 47.65], [-5.85, 4.38, 46.04], [-4.03, 5.01, 46.04], [-3.15, 4.38, 44.43], [-3.13, 2.46, 44.43], [-4.05, 6.93, 42.82], [-4.03, 5.01, 42.82], [-3.15, 4.38, 41.21], [-1.34, 5.01, 41.21], [-5.85, 4.38, 39.6], [-4.03, 5.01, 39.6], [-3.15, 4.38, 38.0], [-3.14, 2.46, 38.01], [-5.84, 4.38, 36.41], [-4.03, 5.01, 36.4], [-3.14, 4.38, 34.78], [-3.15, 2.47, 34.81], [-5.68, 4.25, 33.4], [-4.02, 4.98, 33.21], [2.41, 4.26, 50.66], [-6.71, 5.0, 50.9], [-0.45, 4.37, 49.3], [1.35, 5.01, 49.25], [2.24, 4.38, 47.63], [-4.92, 7.55, 47.65], [-0.46, 4.38, 46.04], [1.36, 5.01, 46.04], [2.23, 4.38, 44.43], [-4.93, 7.56, 44.43], [-2.25, 1.83, 42.82], [1.36, 5.01, 42.82], [2.23, 4.38, 41.21], [-6.72, 5.01, 41.21], [-0.46, 4.38, 39.6], [1.36, 5.01, 39.6], [2.23, 4.38, 37.99], [-4.93, 7.55, 37.99], [-0.45, 4.38, 36.39], [1.36, 5.0, 36.39], [2.23, 4.37, 34.74], [-4.93, 7.56, 34.76], [-0.34, 4.3, 33.26], [1.34, 5.02, 33.17], [-1.18, 6.8, 50.66], [-3.12, 2.45, 50.9], [-4.04, 6.92, 49.3], [-2.24, 7.56, 49.25], [-1.35, 6.92, 47.63], [-1.33, 5.0, 47.65], [-4.05, 6.93, 46.04], [-2.23, 7.56, 46.04], [-1.36, 6.93, 44.43], [-1.34, 5.01, 44.43], [-5.85, 4.38, 42.82], [-2.23, 7.56, 42.82], [-1.36, 6.93, 41.21], [-3.13, 2.46, 41.21], [-4.05, 6.93, 39.6], [-2.23, 7.56, 39.6], [-1.36, 6.93, 37.99], [-1.33, 5.01, 37.99], [-4.05, 6.93, 36.39], [-2.23, 7.55, 36.39], [-1.36, 6.92, 34.74], [-1.34, 5.01, 34.77], [-3.93, 6.82, 33.27], [-2.24, 7.55, 33.16]], "relaxed_positions_A": [[-6.28, 4.94, 6.7], [-2.7, 7.01, 6.71], [-0.9, 5.97, 8.26], [-4.49, 3.43, 9.16], [-2.69, 5.97, 10.11], [-2.69, 8.52, 11.0], [-0.9, 7.48, 12.55], [-4.49, 4.45, 12.56], [-2.69, 6.12, 15.61], [-2.69, 8.19, 15.62], [-0.9, 7.15, 17.17], [-4.49, 4.6, 18.07], [-2.69, 7.15, 19.02], [-6.28, 4.6, 19.92], [-4.49, 3.56, 21.47], [-0.9, 5.63, 21.48], [-2.69, 7.3, 24.52], [-2.69, 9.37, 24.54], [-4.49, 3.23, 26.09], [-0.9, 5.77, 27.0], [-2.7, 8.33, 27.94], [-2.69, 5.79, 28.86], [-4.51, 4.72, 30.3], [-0.86, 6.84, 30.36], [0.9, 4.94, 6.7], [0.89, 1.92, 6.71], [-4.49, 5.97, 8.26], [-4.49, 8.52, 9.16], [-6.29, 5.97, 10.11], [0.9, 3.42, 11.0], [-4.49, 7.48, 12.55], [2.69, 4.45, 12.56], [-6.28, 6.12, 15.61], [0.9, 3.1, 15.62], [-4.49, 7.15, 17.17], [2.69, 4.6, 18.07], [0.9, 2.05, 19.02], [0.9, 4.6, 19.92], [-4.49, 8.65, 21.47], [-4.49, 5.63, 21.48], [0.9, 2.2, 24.52], [0.9, 4.28, 24.54], [-4.49, 8.33, 26.09], [-4.47, 5.79, 26.98], [0.9, 3.23, 27.94], [-6.3, 5.8, 28.81], [2.75, 4.76, 30.4], [-4.5, 6.8, 30.49], [-2.69, 4.94, 6.7], [-2.7, 1.92, 6.71], [-0.9, 0.88, 8.26], [-0.9, 3.43, 9.16], [0.9, 5.97, 10.11], [-2.69, 3.42, 11.0], [-0.9, 2.38, 12.55], [-0.9, 4.45, 12.56], [0.9, 6.12, 15.61], [-2.69, 3.1, 15.62], [-0.9, 2.05, 17.17], [-0.9, 4.6, 18.07], [-2.69, 2.05, 19.02], [-2.69, 4.6, 19.92], [-0.9, 3.56, 21.47], [2.69, 5.63, 21.48], [-2.69, 2.2, 24.52], [-2.69, 4.28, 24.54], [-0.9, 3.23, 26.09], [-0.91, 0.68, 26.97], [-2.69, 3.23, 27.94], [0.91, 5.75, 28.84], [-0.92, 4.77, 30.52], [-0.92, 1.74, 30.31], [0.61, 1.71, 50.71], [-4.92, 7.54, 50.95], [-2.25, 1.82, 49.34], [-0.45, 2.46, 49.3], [0.44, 1.83, 47.68], [-6.72, 5.0, 47.7], [-2.26, 1.83, 46.09], [-0.44, 2.46, 46.09], [0.44, 1.83, 44.48], [-6.73, 5.01, 44.48], [-0.46, 4.38, 42.87], [-0.44, 2.46, 42.87], [0.44, 1.83, 41.26], [-4.93, 7.55, 41.26], [-2.26, 1.83, 39.65], [-0.44, 2.46, 39.65], [0.44, 1.83, 38.04], [-6.73, 5.01, 38.05], [-2.25, 1.83, 36.46], [-0.44, 2.46, 36.44], [0.45, 1.83, 34.8], [-6.74, 5.01, 34.83], [-2.1, 1.73, 33.43], [-0.43, 2.45, 33.21], [-2.98, 4.26, 50.71], [-1.33, 5.0, 50.95], [-5.84, 4.37, 49.34], [-4.04, 5.01, 49.3], [-3.15, 4.38, 47.68], [-3.13, 2.45, 47.7], [-5.85, 4.38, 46.09], [-4.03, 5.01, 46.09], [-3.16, 4.38, 44.48], [-3.14, 2.46, 44.48], [-4.05, 6.93, 42.87], [-4.03, 5.01, 42.87], [-3.16, 4.38, 41.26], [-1.34, 5.01, 41.26], [-5.85, 4.38, 39.65], [-4.03, 5.01, 39.65], [-3.16, 4.38, 38.04], [-3.14, 2.46, 38.05], [-5.85, 4.38, 36.45], [-4.03, 5.01, 36.44], [-3.14, 4.38, 34.81], [-3.15, 2.47, 34.85], [-5.69, 4.26, 33.43], [-4.02, 4.99, 33.23], [2.4, 4.26, 50.71], [-6.72, 5.0, 50.95], [-0.45, 4.37, 49.34], [1.35, 5.01, 49.3], [2.24, 4.38, 47.68], [-4.92, 7.55, 47.7], [-0.46, 4.38, 46.09], [1.35, 5.01, 46.09], [2.23, 4.38, 44.48], [-4.93, 7.55, 44.48], [-2.26, 1.83, 42.87], [1.35, 5.01, 42.87], [2.23, 4.38, 41.26], [-6.73, 5.01, 41.26], [-0.46, 4.38, 39.65], [1.35, 5.01, 39.65], [2.23, 4.38, 38.04], [-4.93, 7.56, 38.04], [-0.46, 4.38, 36.44], [1.36, 5.0, 36.43], [2.23, 4.38, 34.78], [-4.93, 7.56, 34.81], [-0.32, 4.28, 33.34], [1.35, 5.02, 33.19], [-1.19, 6.8, 50.71], [-3.13, 2.45, 50.95], [-4.04, 6.92, 49.34], [-2.24, 7.56, 49.3], [-1.35, 6.92, 47.68], [-1.33, 5.0, 47.7], [-4.05, 6.93, 46.09], [-2.24, 7.55, 46.09], [-1.36, 6.93, 44.48], [-1.34, 5.01, 44.48], [-5.85, 4.38, 42.87], [-2.24, 7.55, 42.87], [-1.36, 6.93, 41.26], [-3.14, 2.46, 41.26], [-4.05, 6.93, 39.65], [-2.24, 7.55, 39.65], [-1.36, 6.93, 38.04], [-1.34, 5.01, 38.04], [-4.05, 6.93, 36.44], [-2.23, 7.55, 36.43], [-1.36, 6.92, 34.79], [-1.34, 5.01, 34.81], [-3.91, 6.82, 33.35], [-2.23, 7.55, 33.18]], "largest_force_eV_per_A": 0.079}, "run_times": ["structure search with the learned potential PET-MAD and D3 (168 atoms): 371 s on 16 vCPUs (AMD EPYC).", "r²SCAN+rVV10 potentials and edges of a bulk crystal in our DFT code, 2 runs (2 to 8 atoms): 6 to 7 s each on 16 vCPUs (AMD EPYC, Intel Xeon).", "HSE06 band edges of a bulk crystal in our DFT code, 2 runs (2 to 8 atoms): 4 to 13 s each on 16 vCPUs (AMD EPYC, Intel Xeon).", "r²SCAN+rVV10 relaxation of a slab in our DFT code, 3 runs (72 to 168 atoms): 99 to 574 s each on 16 vCPUs (AMD EPYC, Intel Xeon).", "r²SCAN+rVV10 single point of a slab in our DFT code, 3 runs (72 to 168 atoms): 85 to 341 s each on 16 vCPUs (AMD EPYC)."]}